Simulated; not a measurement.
{"material": "P4/mmm BaNb₄O₆(001) on Fm-3m LiF(100)", "family": "metals on semiconductors and insulators", "design": {"substrate": "LiF", "film": "BaNb4O6", "fit": 1}, "method": "One abrupt interface between two stoichiometric slabs in vacuum, at 0 K, with the film strained to the substrate. Indices are on the axes of each space group's standard setting. Each crystal was relaxed beforehand in r²SCAN+rVV10 in VASP. The learned potential PET-MAD ranked its faces and endings, and with D3 chose the arrangement, and but for magnetic metals and some other magnets set the film's thinning and inner displacements and each slab's far face, which DFT holds as they are. r²SCAN+rVV10 in our DFT code (PAW, 480 eV, dipole correction) relaxed up to 6 Å on each side of the interface, and the same atoms of each slab alone, for up to three pairs of endings. The values are those of the pair with the highest work of separation less the cost of its two cuts, which is the potential's less what the bare slabs gain in DFT. Band edges are those of the unstrained bulk crystals in HSE06, plus any spin–orbit shift from r²SCAN in VASP, lined up by the atoms' potentials in each slab's middle, and followed to the interface along any field there.", "check_against_measurements": {"summary": "The barriers were compared with published measurements on 249 pairs, whatever face was measured and with a pair's two barriers related by its measured gap, and were 0.45 eV off for electrons and 0.53 for holes (root mean square), with the largest misses on wide gaps. Their differences between two substrates under one metal beat predicting none, though for electrons only narrowly without the gaps of over 5 eV, but those between two metals on one substrate didn't: they were 0.44 eV off against 0.38, though 70% of those measured at 0.2 eV or more had the right sign. The works were compared with those of 62 pairs, mostly from liquid drops on ceramics or glass and then raised by 28% (the median by which the solid metals' calculated surface energies exceed their liquids' measured surface tensions), and were 0.76 J/m² too high on average, most of all on nitrides, SiC and diamond, and their differences were worse than predicting none (1.04 against 0.54 J/m²). The dipole is unchecked. Where two metals' barriers were calculated to differ by 0.65 eV or more, the measured difference was typically a third of that, so a ranking of metals is the calculation's, and may not hold in real contacts. The 25 electron barriers that were calculated at 0.6 eV or less, with 1.5 eV or more for holes, were 0.5 eV too low on average. About a fifth of the library was added after this comparison: most of its magnets, ordered alloys and semimetals, every crystal of over 24 atoms, and those with Pr, Nd or a noble gas. Eleven electron barriers with those metals, seven of them Cr's, were then 0.77 eV off, or 0.43 without Cr on BN, which was 2.2 eV too low. Three more were stopped unfinished.", "properties": {"electron barrier": {"bar": "missed, with an error in a change of substrate of 0.63 eV, against a bar of 0.40 and 1.31 for predicting no change", "least_change_taken_as_resolved": "0.65 eV"}, "hole barrier": {"bar": "missed, with an error in a change of substrate of 0.80 eV, against a bar of 0.40 and 1.71 for predicting no change", "least_change_taken_as_resolved": "0.8 eV"}}, "failed": {"a barrier's change between two metals on one substrate": "an error of 0.44 eV, against a bar of 0.40 and 0.38 for predicting no change", "work of separation": "an error in a change of 1.04 J/m², against a bar of 0.45 and 0.54 for predicting no change"}}, "known_limit": "Against measurements of liquid metals on crystals with a gap, this method's works of separation did worse than predicting no change. They are those of ideal, clean faces, and can be many times the measured ones, above all on diamond, SiC and nitrides. Our DFT code often warns that a k-mesh, which is shifted off Γ, lacks the crystal's symmetry. For 107 bulk crystals with that warning, the HSE06 gaps were within 0.1 eV of VASP's. Its effect on the slabs is untested.", "warnings": ["Nothing tests how far the two crystals would react in time, or whether this interface could be grown. Other faces, endings or oxygen contents can give very different values."], "substrate": {"formula": "LiF", "space_group": "Fm-3m", "lattice_lengths_A": [3.966, 3.966, 3.966], "face": "(100)", "cells_in_the_ending": 1, "outer_planes_before_relaxing": "LiF, LiF at 2.0 Å", "on_the_relaxed_bare_face": "each element's outermost atom lies at a depth of 0.0 Å for F and 0.1 Å for Li", "hse06_gap_eV": 11.85, "r2scan_rvv10_gap_without_spin_orbit_coupling_eV": 10.43, "spin_orbit_coupling_included": false, "bare_ionisation_energy_eV": 9.3, "bare_electron_affinity_eV": -2.55}, "film": {"formula": "BaNb4O6", "space_group": "P4/mmm", "lattice_lengths_A": [4.181, 4.181, 8.195], "face": "(001)", "cells_in_the_ending": 1, "outer_planes_before_relaxing": "NbO₂, Nb₂O at 2.1 Å", "on_the_relaxed_bare_face": "each element's outermost atom lies at a depth of 0.0 Å for O, 0.1 Å for Nb and 6.2 Å for Ba", "note": "The lattice lengths are the unstrained crystal's, and the bare levels the strained film's.", "bare_work_function_eV": 3.22}, "fit": "4 cells of BaNb₄O₆(001) on 9 of LiF(100), with [010] along [011], in 70.8 Å² and 250 atoms; the film is strained by +0.6% and +0.6% in the plane and −0.3% along its normal", "values": {"electron_barrier_eV": 5.15, "hole_barrier_eV": 6.7, "work_of_separation_J_per_m2": 0.54, "shortest_distance_across_A": 2.49, "interface_dipole_eV": 0.62}, "standard_errors": {"electron_barrier_eV": 0.14, "hole_barrier_eV": 0.14, "interface_dipole_eV": 0.87, "shortest_distance_across_A": 0.26}, "definitions": {"electron_barrier_eV": "The substrate's conduction edge less the Fermi level.", "hole_barrier_eV": "The Fermi level less the substrate's valence edge.", "work_of_separation_J_per_m2": "The energy to part the interface into two relaxed slabs, with the film still strained.", "shortest_distance_across_A": "The shortest distance between an atom of the substrate and one of the film.", "interface_dipole_eV": "How far joining raises the film's levels against the substrate's, from where a common vacuum level puts them.", "standard_errors": "Rough allowances for tied endings, a field in a slab, charge in r²SCAN's bands or a semimetal's gap on the k-mesh. They aren't statistical, and leave out the method's own error."}, "search": ["the learned potential PET-MAD, with D3's dispersion, relaxed 32 placings of 2 pairs of endings, and has a work of separation of 0.99 J/m² for this one", "LiF ends, before relaxing and in one cell of its face, in LiF, LiF at 2.0 Å", "BaNb₄O₆ ends, before relaxing and in one cell of its face, in NbO₂, Nb₂O at 2.1 Å"], "other_endings": ["in the same DFT with BaNb₄O₆ ending in BaO, NbO₂ at 2.0 Å, which ranks 0.01 J/m² behind: electron barrier 4.86 eV, hole barrier 6.98 eV, dipole −1.12 eV and work of separation 0.54 J/m², with a bare work function of 1.20 eV for BaNb₄O₆ and O–Li nearest across (its joined cell's furthest atom, of Li, moved 0.81 Å)", "another pair of endings ties with the first, in this ranking or in the potential's alone, so its values could have come first"], "bonding": "shortest distance across 2.49 Å (O–Li, the film's atom first); contacts within 1.17 times their covalent radii and 0.7 Å of both atoms' shortest: Nb–F 5.7 per nm² at 2.50–2.51 Å, Nb–Li 5.7 per nm² at 3.02 Å", "structure": {"cell_A": [[8.414, 0.0, 0.0], [0.0, 8.414, 0.0], [0.0, 0.0, 46.08]], "symbols": "Li F Li F Li F Li F Li F Li F Li F Li F Li F Li F Li F Li F Li F Li F Li F Li F Li F Li F Li F Li F Li F Li F Li F Li F Li F Li F Li F Li F Li F Li F Li F Li F Li F Li F Li F Li F Li F Li F Li F Li F Li F Li F Li F Li F Li F Li F Li F Li F Li F Li F Li F Li F Li F Li F Li F Li F Li F Li F Li F Li F Li F Li F Li F Li F Li F Li F Li F Li F Li F Li F Li F Li F Li F Li F Li F Li F Li F Li F Li F Li F Li F Ba O O O Nb Nb Nb O Nb O O Ba O O O Nb Nb Nb O Nb O O Ba O O O Nb Nb Nb O Nb O O Ba O O O Nb Nb Nb O Nb O O Ba O O O Nb Nb Nb O Nb O O Ba O O O Nb Nb Nb O Nb O O Ba O O O Nb Nb Nb O Nb O O Ba O O O Nb Nb Nb O Nb O O", "substrate_atoms": 162, "positions_from_the_learned_potential_A": [[0.0, 8.41, 6.7], [1.41, 1.4, 6.62], [1.41, 1.4, 8.63], [0.0, 8.41, 8.64], [0.0, 0.0, 10.63], [1.4, 1.4, 10.63], [1.4, 1.4, 12.62], [0.0, 0.0, 12.62], [0.0, 0.0, 14.6], [1.4, 1.4, 14.6], [1.4, 1.4, 16.58], [0.0, 0.0, 16.58], [0.0, 0.0, 18.53], [1.4, 1.38, 18.61], [1.4, 1.39, 20.55], [8.34, 0.0, 20.66], [0.1, 0.0, 22.62], [1.4, 1.42, 22.49], [0.0, 2.8, 6.7], [1.41, 4.21, 6.62], [1.41, 4.21, 8.63], [0.0, 2.8, 8.64], [-0.0, 2.8, 10.63], [1.4, 4.21, 10.63], [1.4, 4.21, 12.62], [-0.0, 2.8, 12.62], [-0.0, 2.8, 14.6], [1.4, 4.21, 14.6], [1.4, 4.21, 16.58], [-0.0, 2.8, 16.58], [8.41, 2.81, 18.54], [1.4, 4.21, 18.58], [1.4, 4.21, 20.48], [8.39, 2.79, 20.54], [0.08, 2.89, 22.41], [1.4, 4.21, 22.49], [0.0, 5.61, 6.7], [1.41, 7.01, 6.62], [1.41, 7.01, 8.63], [0.0, 5.61, 8.64], [-0.0, 5.61, 10.63], [1.4, 7.01, 10.63], [1.4, 7.01, 12.62], [-0.0, 5.61, 12.62], [-0.0, 5.61, 14.6], [1.4, 7.01, 14.6], [1.4, 7.01, 16.58], [-0.0, 5.61, 16.58], [8.41, 5.61, 18.54], [1.4, 7.03, 18.61], [1.4, 7.03, 20.55], [8.4, 5.63, 20.54], [0.07, 5.54, 22.41], [1.4, 7.01, 22.49], [2.81, 8.41, 6.7], [4.21, 1.4, 6.62], [4.21, 1.4, 8.63], [2.81, 8.41, 8.64], [2.8, -0.0, 10.63], [4.21, 1.4, 10.63], [4.21, 1.4, 12.62], [2.8, -0.0, 12.62], [2.8, -0.0, 14.6], [4.21, 1.4, 14.6], [4.21, 1.4, 16.58], [2.8, -0.0, 16.58], [2.8, 0.0, 18.53], [4.23, 1.38, 18.61], [4.21, 1.4, 20.52], [2.87, 0.0, 20.66], [2.69, 0.01, 22.62], [4.05, 1.56, 23.03], [2.81, 2.8, 6.7], [4.21, 4.21, 6.62], [4.21, 4.21, 8.63], [2.81, 2.8, 8.64], [2.8, 2.8, 10.63], [4.21, 4.21, 10.63], [4.21, 4.21, 12.62], [2.8, 2.8, 12.62], [2.8, 2.8, 14.6], [4.21, 4.21, 14.6], [4.21, 4.21, 16.58], [2.8, 2.8, 16.58], [2.8, 2.8, 18.54], [4.23, 4.2, 18.6], [4.22, 4.21, 20.55], [2.82, 2.79, 20.54], [2.73, 2.89, 22.41], [4.2, 4.21, 22.49], [2.81, 5.61, 6.7], [4.21, 7.01, 6.62], [4.21, 7.01, 8.63], [2.81, 5.61, 8.64], [2.8, 5.61, 10.63], [4.21, 7.01, 10.63], [4.21, 7.01, 12.62], [2.8, 5.61, 12.62], [2.8, 5.61, 14.6], [4.21, 7.01, 14.6], [4.21, 7.01, 16.58], [2.8, 5.61, 16.58], [2.8, 5.61, 18.54], [4.23, 7.04, 18.61], [4.21, 7.02, 20.51], [2.82, 5.63, 20.54], [2.73, 5.54, 22.4], [4.06, 6.87, 23.01], [5.61, 8.41, 6.7], [7.02, 1.4, 6.62], [7.02, 1.4, 8.63], [5.61, 8.41, 8.64], [5.61, -0.0, 10.63], [7.01, 1.4, 10.63], [7.01, 1.4, 12.62], [5.61, -0.0, 12.62], [5.61, -0.0, 14.6], [7.01, 1.4, 14.6], [7.01, 1.4, 16.58], [5.61, -0.0, 16.58], [5.61, 0.0, 18.45], [6.98, 1.38, 18.61], [6.99, 1.39, 20.51], [5.61, 0.0, 20.98], [5.54, 8.38, 22.91], [7.18, 1.58, 23.05], [5.61, 2.8, 6.7], [7.02, 4.21, 6.62], [7.02, 4.21, 8.63], [5.61, 2.8, 8.64], [5.61, 2.8, 10.63], [7.01, 4.21, 10.63], [7.01, 4.21, 12.62], [5.61, 2.8, 12.62], [5.61, 2.8, 14.6], [7.01, 4.21, 14.6], [7.01, 4.21, 16.58], [5.61, 2.8, 16.58], [5.61, 2.81, 18.53], [6.99, 4.21, 18.6], [6.99, 4.21, 20.55], [5.61, 2.73, 20.66], [5.62, 2.91, 22.62], [7.02, 4.21, 22.48], [5.61, 5.61, 6.7], [7.02, 7.01, 6.62], [7.02, 7.01, 8.63], [5.61, 5.61, 8.64], [5.61, 5.61, 10.63], [7.01, 7.01, 10.63], [7.01, 7.01, 12.62], [5.61, 5.61, 12.62], [5.61, 5.61, 14.6], [7.01, 7.01, 14.6], [7.01, 7.01, 16.58], [5.61, 5.61, 16.58], [5.61, 5.61, 18.53], [6.99, 7.04, 18.61], [7.0, 7.02, 20.51], [5.61, 5.68, 20.65], [5.61, 5.5, 22.61], [7.17, 6.85, 23.04], [1.39, 4.2, 39.35], [3.48, 2.1, 39.46], [3.49, 4.2, 37.53], [1.39, 2.1, 37.53], [3.49, 2.1, 37.43], [3.49, 4.2, 35.4], [1.39, 2.1, 35.4], [1.39, 4.2, 35.43], [3.49, 2.1, 33.4], [3.49, 4.2, 33.3], [1.39, 2.1, 33.3], [1.39, 4.2, 31.32], [3.49, 2.1, 31.32], [3.49, 4.2, 29.36], [1.39, 2.1, 29.36], [3.49, 2.1, 29.28], [3.49, 4.2, 27.22], [1.39, 2.1, 27.22], [1.39, 4.2, 27.28], [3.51, 2.09, 25.25], [3.48, 4.2, 25.18], [1.39, 2.11, 25.18], [5.59, 4.2, 39.35], [7.69, 2.1, 39.46], [7.7, 4.2, 37.53], [5.59, 2.1, 37.53], [7.7, 2.1, 37.43], [7.7, 4.2, 35.4], [5.6, 2.1, 35.4], [5.59, 4.2, 35.43], [7.7, 2.1, 33.4], [7.7, 4.2, 33.3], [5.59, 2.1, 33.3], [5.59, 4.2, 31.32], [7.7, 2.1, 31.32], [7.7, 4.2, 29.36], [5.59, 2.1, 29.36], [7.7, 2.1, 29.28], [7.7, 4.2, 27.22], [5.6, 2.1, 27.23], [5.6, 4.2, 27.28], [7.69, 2.09, 25.24], [7.71, 4.2, 25.18], [5.6, 2.12, 25.19], [1.39, 8.41, 39.35], [3.48, 6.31, 39.46], [3.49, 8.41, 37.53], [1.39, 6.31, 37.53], [3.49, 6.31, 37.43], [3.49, 8.41, 35.4], [1.39, 6.3, 35.4], [1.39, 8.41, 35.43], [3.49, 6.31, 33.4], [3.49, 8.41, 33.3], [1.39, 6.3, 33.3], [1.39, 8.41, 31.32], [3.49, 6.31, 31.32], [3.49, 8.41, 29.36], [1.39, 6.3, 29.36], [3.49, 6.3, 29.28], [3.49, 8.4, 27.22], [1.39, 6.3, 27.22], [1.39, 8.41, 27.29], [3.51, 6.32, 25.25], [3.46, 8.41, 25.18], [1.39, 6.29, 25.18], [5.59, 8.41, 39.35], [7.69, 6.31, 39.46], [7.7, 8.41, 37.53], [5.59, 6.31, 37.53], [7.7, 6.31, 37.43], [7.7, 8.41, 35.4], [5.6, 6.3, 35.4], [5.59, 8.41, 35.43], [7.7, 6.31, 33.4], [7.7, 8.41, 33.3], [5.59, 6.3, 33.3], [5.59, 8.41, 31.32], [7.7, 6.31, 31.32], [7.7, 8.41, 29.36], [5.6, 6.3, 29.36], [7.7, 6.3, 29.28], [7.7, 8.41, 27.23], [5.6, 6.3, 27.22], [5.6, 8.41, 27.28], [7.69, 6.32, 25.24], [7.72, 8.41, 25.18], [5.6, 6.28, 25.18]], "relaxed_positions_A": [[0.0, 8.41, 6.7], [1.41, 1.4, 6.62], [1.41, 1.4, 8.63], [0.0, 8.41, 8.64], [0.0, 0.0, 10.63], [1.4, 1.4, 10.63], [1.4, 1.4, 12.62], [0.0, 0.0, 12.62], [0.0, 0.0, 14.6], [1.4, 1.4, 14.6], [1.4, 1.4, 16.58], [0.0, 0.0, 16.58], [-0.01, -0.0, 18.58], [1.4, 1.39, 18.58], [1.4, 1.36, 20.58], [8.37, -0.0, 20.6], [0.07, 0.0, 22.76], [1.4, 1.41, 22.49], [0.0, 2.8, 6.7], [1.41, 4.21, 6.62], [1.41, 4.21, 8.63], [0.0, 2.8, 8.64], [0.0, 2.8, 10.63], [1.4, 4.21, 10.63], [1.4, 4.21, 12.62], [0.0, 2.8, 12.62], [0.0, 2.8, 14.6], [1.4, 4.21, 14.6], [1.4, 4.21, 16.58], [0.0, 2.8, 16.58], [8.4, 2.8, 18.57], [1.4, 4.21, 18.56], [1.4, 4.21, 20.49], [8.4, 2.79, 20.53], [0.06, 2.87, 22.42], [1.4, 4.21, 22.44], [0.0, 5.61, 6.7], [1.41, 7.01, 6.62], [1.41, 7.01, 8.63], [0.0, 5.61, 8.64], [0.0, 5.61, 10.63], [1.4, 7.01, 10.63], [1.4, 7.01, 12.62], [0.0, 5.61, 12.62], [0.0, 5.61, 14.6], [1.4, 7.01, 14.6], [1.4, 7.01, 16.58], [0.0, 5.61, 16.58], [8.4, 5.62, 18.57], [1.4, 7.02, 18.58], [1.4, 7.05, 20.58], [8.4, 5.62, 20.53], [0.06, 5.55, 22.42], [1.4, 7.01, 22.49], [2.81, 8.41, 6.7], [4.21, 1.4, 6.62], [4.21, 1.4, 8.63], [2.81, 8.41, 8.64], [2.8, 0.0, 10.63], [4.21, 1.4, 10.63], [4.21, 1.4, 12.62], [2.8, 0.0, 12.62], [2.8, 0.0, 14.6], [4.21, 1.4, 14.6], [4.21, 1.4, 16.58], [2.8, 0.0, 16.58], [2.81, -0.0, 18.58], [4.22, 1.39, 18.58], [4.22, 1.39, 20.61], [2.85, -0.0, 20.6], [2.73, 0.0, 22.75], [4.09, 1.51, 22.87], [2.81, 2.8, 6.7], [4.21, 4.21, 6.62], [4.21, 4.21, 8.63], [2.81, 2.8, 8.64], [2.8, 2.8, 10.63], [4.21, 4.21, 10.63], [4.21, 4.21, 12.62], [2.8, 2.8, 12.62], [2.8, 2.8, 14.6], [4.21, 4.21, 14.6], [4.21, 4.21, 16.58], [2.8, 2.8, 16.58], [2.81, 2.79, 18.57], [4.22, 4.21, 18.58], [4.24, 4.21, 20.58], [2.82, 2.79, 20.53], [2.74, 2.87, 22.42], [4.2, 4.21, 22.49], [2.81, 5.61, 6.7], [4.21, 7.01, 6.62], [4.21, 7.01, 8.63], [2.81, 5.61, 8.64], [2.8, 5.61, 10.63], [4.21, 7.01, 10.63], [4.21, 7.01, 12.62], [2.8, 5.61, 12.62], [2.8, 5.61, 14.6], [4.21, 7.01, 14.6], [4.21, 7.01, 16.58], [2.8, 5.61, 16.58], [2.81, 5.62, 18.57], [4.22, 7.03, 18.58], [4.22, 7.03, 20.61], [2.82, 5.62, 20.53], [2.74, 5.55, 22.42], [4.09, 6.9, 22.87], [5.61, 8.41, 6.7], [7.02, 1.4, 6.62], [7.02, 1.4, 8.63], [5.61, 8.41, 8.64], [5.61, 0.0, 10.63], [7.01, 1.4, 10.63], [7.01, 1.4, 12.62], [5.61, 0.0, 12.62], [5.61, 0.0, 14.6], [7.01, 1.4, 14.6], [7.01, 1.4, 16.58], [5.61, 0.0, 16.58], [5.61, 0.0, 18.54], [7.0, 1.39, 18.58], [6.99, 1.38, 20.61], [5.61, -0.0, 20.78], [5.6, 8.41, 23.1], [7.12, 1.52, 22.87], [5.61, 2.8, 6.7], [7.02, 4.21, 6.62], [7.02, 4.21, 8.63], [5.61, 2.8, 8.64], [5.61, 2.8, 10.63], [7.01, 4.21, 10.63], [7.01, 4.21, 12.62], [5.61, 2.8, 12.62], [5.61, 2.8, 14.6], [7.01, 4.21, 14.6], [7.01, 4.21, 16.58], [5.61, 2.8, 16.58], [5.61, 2.8, 18.58], [7.0, 4.21, 18.58], [6.97, 4.21, 20.58], [5.61, 2.76, 20.6], [5.61, 2.87, 22.76], [7.02, 4.21, 22.49], [5.61, 5.61, 6.7], [7.02, 7.01, 6.62], [7.02, 7.01, 8.63], [5.61, 5.61, 8.64], [5.61, 5.61, 10.63], [7.01, 7.01, 10.63], [7.01, 7.01, 12.62], [5.61, 5.61, 12.62], [5.61, 5.61, 14.6], [7.01, 7.01, 14.6], [7.01, 7.01, 16.58], [5.61, 5.61, 16.58], [5.61, 5.62, 18.58], [7.0, 7.03, 18.58], [6.99, 7.03, 20.61], [5.61, 5.66, 20.6], [5.61, 5.54, 22.76], [7.12, 6.9, 22.87], [1.4, 4.21, 39.33], [3.5, 2.1, 39.45], [3.5, 4.21, 37.52], [1.4, 2.1, 37.51], [3.51, 2.1, 37.42], [3.51, 4.2, 35.39], [1.4, 2.1, 35.39], [1.4, 4.2, 35.41], [3.51, 2.1, 33.38], [3.51, 4.21, 33.29], [1.4, 2.1, 33.29], [1.4, 4.21, 31.31], [3.51, 2.1, 31.31], [3.51, 4.21, 29.34], [1.4, 2.1, 29.34], [3.51, 2.1, 29.25], [3.5, 4.21, 27.21], [1.4, 2.1, 27.21], [1.4, 4.21, 27.27], [3.51, 2.1, 25.24], [3.49, 4.21, 25.16], [1.4, 2.11, 25.16], [5.61, 4.21, 39.33], [7.71, 2.1, 39.45], [7.71, 4.21, 37.52], [5.61, 2.1, 37.51], [7.71, 2.1, 37.42], [7.71, 4.2, 35.39], [5.61, 2.1, 35.39], [5.61, 4.2, 35.41], [7.71, 2.1, 33.38], [7.71, 4.21, 33.29], [5.61, 2.1, 33.29], [5.61, 4.21, 31.31], [7.71, 2.1, 31.31], [7.71, 4.21, 29.34], [5.61, 2.1, 29.32], [7.71, 2.1, 29.25], [7.71, 4.2, 27.21], [5.61, 2.1, 27.19], [5.61, 4.21, 27.25], [7.71, 2.1, 25.24], [7.72, 4.21, 25.16], [5.61, 2.12, 25.14], [1.4, 8.41, 39.33], [3.5, 6.31, 39.45], [3.5, 8.41, 37.52], [1.4, 6.31, 37.51], [3.51, 6.31, 37.42], [3.51, 8.41, 35.39], [1.4, 6.31, 35.39], [1.4, 8.41, 35.41], [3.51, 6.31, 33.38], [3.51, 8.41, 33.29], [1.4, 6.31, 33.29], [1.4, 8.41, 31.31], [3.51, 6.31, 31.31], [3.51, 8.41, 29.32], [1.4, 6.31, 29.34], [3.51, 6.31, 29.25], [3.5, 8.41, 27.19], [1.4, 6.31, 27.21], [1.4, 8.41, 27.25], [3.51, 6.31, 25.24], [3.49, 8.41, 25.14], [1.4, 6.3, 25.16], [5.61, 8.41, 39.33], [7.71, 6.31, 39.45], [7.71, 8.41, 37.52], [5.61, 6.31, 37.51], [7.71, 6.31, 37.42], [7.71, 8.41, 35.39], [5.61, 6.31, 35.39], [5.61, 8.41, 35.41], [7.71, 6.31, 33.38], [7.71, 8.41, 33.29], [5.61, 6.31, 33.29], [5.61, 8.41, 31.31], [7.71, 6.31, 31.31], [7.71, 8.41, 29.32], [5.61, 6.31, 29.32], [7.71, 6.31, 29.25], [7.71, 8.41, 27.19], [5.61, 6.31, 27.19], [5.61, 8.41, 27.23], [7.71, 6.31, 25.24], [7.73, 8.41, 25.14], [5.61, 6.29, 25.13]], "largest_force_eV_per_A": 0.075}, "run_times": ["structure search with the learned potential PET-MAD and D3 (250 atoms): 389 s on 16 vCPUs (AMD EPYC).", "r²SCAN+rVV10 potentials and edges of a bulk crystal in our DFT code (2 atoms): 4 s on 16 vCPUs (AMD EPYC).", "HSE06 band edges of a bulk crystal in our DFT code (2 atoms): 4 s on 16 vCPUs (AMD EPYC).", "r²SCAN+rVV10 relaxation of a slab in our DFT code, 2 runs (250 atoms): 3,506 to 3,635 s each on 16 vCPUs (Intel Xeon).", "r²SCAN+rVV10 relaxation of a slab in our DFT code, 4 runs (88 to 250 atoms): 98 to 2,454 s each on 16 vCPUs (Intel Xeon).", "r²SCAN+rVV10 single point of a slab in our DFT code, 5 runs (88 to 250 atoms): 96 to 500 s each on 16 vCPUs (Intel Xeon)."]}